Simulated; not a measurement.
{"series": "Zn clusters on monolayer MoSe₂", "what_changes": "the number of atoms", "about": "These values are gathered from the members' own records, and the series may have further members that aren't given here. A pair of members is compared in the methods that have both. The methods disagree on it if two put it in opposite orders, each by more than any stated margin, and it's otherwise too close to tell if one is within that margin. Signs are counted likewise. A percentage is null where the mean size is within the margin. Agreement between methods doesn't show that they're right.", "quantities": [{"quantity": "binding of the last atom, against a lone adatom, in eV", "methods_and_checks": ["Slab DFT in our DFT code, on the lowest flat and heaped clusters that a search with learned potentials and DFT found. Each semilocal method relaxed those, and any hybrid's or VASP's values are single points. A positive binding is a gain. One that breaks or much stretches a bond of the slab counts as reacted, and is used only where no other was found, or where most clusters react. A cluster is heaped if an atom sits on top of others, or stands over 1.2 Å above one and clearly further from the slab, so an upright one counts. Any other is called flat, and can be tilted, puckered or even three-dimensional. Either may be a saddle. This method missed our own marks against measurements. In r²SCAN+rVV10, dimers' binding on metals had a median error of 47% (0.09 eV; always guessing the measured median gives 34%), too strong in 6 of 14, with the right sign in 10 of 11 changes over 0.1 eV. Lone atoms' binding, nearly all on metals, had a median error of 26% (0.53 eV; always guessing the measured median gives 15%), too strong in 21 of 26, with the right sign in 48 of 62 changes over 0.1 eV. Whether the flat cluster of six is the lower gave the observed wetting in 50 of 59 pairs, and wrongly said 'wets' in 9 and 'does not wet' in 0, while guessing that metals alone are wetted gets 50. No nitride, silica or passivated face was among these. The search can miss a form's lowest cluster, and the slab, its mesh or a sheet's cell can be too small. A search of twice the effort from another seed, on 25 random pairs whose surface mostly stays intact, ended over 0.1 eV lower for 8 of 129 structures and as much higher for 1 (by at most 1.2 eV, or 11% of that one's binding against free atoms). It found 6 forms that the first hadn't, and missed 3. With a denser mesh (and a metal one layer thicker) or a wider sheet, the binding per atom of 12 clusters of four against free atoms moved by at most 0.09 eV (2%). Heaped less flat moved by at most 0.11 eV (10% of its mean size), but for one case whose new search missed the lowest heap, by 2.0 eV."], "members": [{"member": "2 atoms", "r²SCAN+rVV10": 0.23, "PBEsol": 0.27, "rev-vdW-DF2": 0.1, "HSE06+D3(BJ)": -0.11}, {"member": "3 atoms", "note": "Its heaped form is an upright chain, and not a compact mound.", "r²SCAN+rVV10": 0.58, "PBEsol": 0.58, "rev-vdW-DF2": 0.29}, {"member": "4 atoms", "r²SCAN+rVV10": 0.46, "PBEsol": 0.45, "rev-vdW-DF2": 0.19}, {"member": "5 atoms", "note": "Its own record lists doubts.", "r²SCAN+rVV10": 0.48, "PBEsol": 0.49, "rev-vdW-DF2": 0.26}, {"member": "6 atoms", "note": "Its own record lists doubts.", "r²SCAN+rVV10": 0.77, "PBEsol": 0.74, "rev-vdW-DF2": 0.45}], "agreement": {"margin": 0.05, "all methods": {"on_each_member's_sign": {"agree": 4, "disagree": 1}, "on_each_pair's_order": {"agree": 8, "disagree": 0, "too_close_to_tell": 2}}, "PBEsol against r²SCAN+rVV10": {"on_each_member's_sign": {"agree": 5, "disagree": 0}, "on_each_pair's_order": {"agree": 9, "disagree": 0, "too_close_to_tell": 1}, "mean_difference": 0.002, "mean_absolute_difference_as_percent_of_the_mean_size": 3.6, "mean_absolute_difference_in_changes_between_members_as_percent_of_their_mean_size": 13.3}, "rev-vdW-DF2 against r²SCAN+rVV10": {"on_each_member's_sign": {"agree": 5, "disagree": 0}, "on_each_pair's_order": {"agree": 8, "disagree": 0, "too_close_to_tell": 2}, "mean_difference": -0.246, "mean_absolute_difference_as_percent_of_the_mean_size": 48.8, "mean_absolute_difference_in_changes_between_members_as_percent_of_their_mean_size": 37.5}}}, {"quantity": "energy per atom over the bulk metal, in eV", "methods_and_checks": ["Slab DFT in our DFT code, on the lowest flat and heaped clusters that a search with learned potentials and DFT found. Each semilocal method relaxed those, and any hybrid's or VASP's values are single points. A positive binding is a gain. One that breaks or much stretches a bond of the slab counts as reacted, and is used only where no other was found, or where most clusters react. A cluster is heaped if an atom sits on top of others, or stands over 1.2 Å above one and clearly further from the slab, so an upright one counts. Any other is called flat, and can be tilted, puckered or even three-dimensional. Either may be a saddle. This method missed our own marks against measurements. In r²SCAN+rVV10, dimers' binding on metals had a median error of 47% (0.09 eV; always guessing the measured median gives 34%), too strong in 6 of 14, with the right sign in 10 of 11 changes over 0.1 eV. Lone atoms' binding, nearly all on metals, had a median error of 26% (0.53 eV; always guessing the measured median gives 15%), too strong in 21 of 26, with the right sign in 48 of 62 changes over 0.1 eV. Whether the flat cluster of six is the lower gave the observed wetting in 50 of 59 pairs, and wrongly said 'wets' in 9 and 'does not wet' in 0, while guessing that metals alone are wetted gets 50. No nitride, silica or passivated face was among these. The search can miss a form's lowest cluster, and the slab, its mesh or a sheet's cell can be too small. A search of twice the effort from another seed, on 25 random pairs whose surface mostly stays intact, ended over 0.1 eV lower for 8 of 129 structures and as much higher for 1 (by at most 1.2 eV, or 11% of that one's binding against free atoms). It found 6 forms that the first hadn't, and missed 3. With a denser mesh (and a metal one layer thicker) or a wider sheet, the binding per atom of 12 clusters of four against free atoms moved by at most 0.09 eV (2%). Heaped less flat moved by at most 0.11 eV (10% of its mean size), but for one case whose new search missed the lowest heap, by 2.0 eV."], "members": [{"member": "2 atoms", "r²SCAN+rVV10": 1.37, "PBEsol": 1.28, "rev-vdW-DF2": 0.9}, {"member": "3 atoms", "note": "Its heaped form is an upright chain, and not a compact mound.", "r²SCAN+rVV10": 1.22, "PBEsol": 1.12, "rev-vdW-DF2": 0.82}, {"member": "4 atoms", "r²SCAN+rVV10": 1.17, "PBEsol": 1.08, "rev-vdW-DF2": 0.8}, {"member": "5 atoms", "note": "Its own record lists doubts.", "r²SCAN+rVV10": 1.14, "PBEsol": 1.05, "rev-vdW-DF2": 0.78}, {"member": "6 atoms", "note": "Its own record lists doubts.", "r²SCAN+rVV10": 1.07, "PBEsol": 0.99, "rev-vdW-DF2": 0.73}], "agreement": {"margin": 0.04, "all methods": {"on_each_member's_sign": {"agree": 5, "disagree": 0}, "on_each_pair's_order": {"agree": 7, "disagree": 0, "too_close_to_tell": 3}}, "PBEsol against r²SCAN+rVV10": {"on_each_member's_sign": {"agree": 5, "disagree": 0}, "on_each_pair's_order": {"agree": 8, "disagree": 0, "too_close_to_tell": 2}, "mean_difference": -0.09, "mean_absolute_difference_as_percent_of_the_mean_size": 7.5, "mean_absolute_difference_in_changes_between_members_as_percent_of_their_mean_size": 5.9}, "rev-vdW-DF2 against r²SCAN+rVV10": {"on_each_member's_sign": {"agree": 5, "disagree": 0}, "on_each_pair's_order": {"agree": 7, "disagree": 0, "too_close_to_tell": 3}, "mean_difference": -0.388, "mean_absolute_difference_as_percent_of_the_mean_size": 32.5, "mean_absolute_difference_in_changes_between_members_as_percent_of_their_mean_size": 44.1}}}, {"quantity": "heaped less flat, for the whole cluster (positive if flat is lower), in eV", "methods_and_checks": ["Slab DFT in our DFT code, on the lowest flat and heaped clusters that a search with learned potentials and DFT found. Each semilocal method relaxed those, and any hybrid's or VASP's values are single points. A positive binding is a gain. One that breaks or much stretches a bond of the slab counts as reacted, and is used only where no other was found, or where most clusters react. A cluster is heaped if an atom sits on top of others, or stands over 1.2 Å above one and clearly further from the slab, so an upright one counts. Any other is called flat, and can be tilted, puckered or even three-dimensional. Either may be a saddle. This method missed our own marks against measurements. In r²SCAN+rVV10, dimers' binding on metals had a median error of 47% (0.09 eV; always guessing the measured median gives 34%), too strong in 6 of 14, with the right sign in 10 of 11 changes over 0.1 eV. Lone atoms' binding, nearly all on metals, had a median error of 26% (0.53 eV; always guessing the measured median gives 15%), too strong in 21 of 26, with the right sign in 48 of 62 changes over 0.1 eV. Whether the flat cluster of six is the lower gave the observed wetting in 50 of 59 pairs, and wrongly said 'wets' in 9 and 'does not wet' in 0, while guessing that metals alone are wetted gets 50. No nitride, silica or passivated face was among these. The search can miss a form's lowest cluster, and the slab, its mesh or a sheet's cell can be too small. A search of twice the effort from another seed, on 25 random pairs whose surface mostly stays intact, ended over 0.1 eV lower for 8 of 129 structures and as much higher for 1 (by at most 1.2 eV, or 11% of that one's binding against free atoms). It found 6 forms that the first hadn't, and missed 3. With a denser mesh (and a metal one layer thicker) or a wider sheet, the binding per atom of 12 clusters of four against free atoms moved by at most 0.09 eV (2%). Heaped less flat moved by at most 0.11 eV (10% of its mean size), but for one case whose new search missed the lowest heap, by 2.0 eV."], "members": [{"member": "3 atoms", "note": "Its heaped form is an upright chain, and not a compact mound.", "r²SCAN+rVV10": 0.74, "PBEsol": 0.7}, {"member": "4 atoms", "r²SCAN+rVV10": -0.13, "PBEsol": -0.13, "rev-vdW-DF2": -0.04, "HSE06+D3(BJ)": 0.12}, {"member": "5 atoms", "note": "Its own record lists doubts.", "r²SCAN+rVV10": 0.09, "PBEsol": 0.09, "rev-vdW-DF2": 0.07}, {"member": "6 atoms", "note": "Its own record lists doubts.", "r²SCAN+rVV10": 0.28, "PBEsol": 0.27, "rev-vdW-DF2": 0.24, "HSE06+D3(BJ)": 0.45}], "agreement": {"margin": 0.05, "all methods": {"on_each_member's_sign": {"agree": 3, "disagree": 1}, "on_each_pair's_order": {"agree": 6, "disagree": 0}}, "PBEsol against r²SCAN+rVV10": {"on_each_member's_sign": {"agree": 4, "disagree": 0}, "on_each_pair's_order": {"agree": 6, "disagree": 0}, "mean_difference": -0.0125, "mean_absolute_difference_as_percent_of_the_mean_size": 4.0, "mean_absolute_difference_in_changes_between_members_as_percent_of_their_mean_size": 4.6}, "rev-vdW-DF2 against r²SCAN+rVV10": {"on_each_member's_sign": {"agree": 2, "disagree": 0, "too_close_to_tell": 1}, "on_each_pair's_order": {"agree": 3, "disagree": 0}, "mean_difference": 0.01, "mean_absolute_difference_as_percent_of_the_mean_size": 30.0, "mean_absolute_difference_in_changes_between_members_as_percent_of_their_mean_size": 31.7}, "HSE06+D3(BJ) against r²SCAN+rVV10": {"on_each_member's_sign": {"agree": 1, "disagree": 1}, "on_each_pair's_order": {"agree": 1, "disagree": 0}, "mean_difference": 0.21, "mean_absolute_difference_as_percent_of_the_mean_size": 102.4, "mean_absolute_difference_in_changes_between_members_as_percent_of_their_mean_size": 19.5}}}]}